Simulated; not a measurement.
{"film": "amorphous Ga–Sn oxide (Ga:Sn = 1:1)", "defect": "an oxygen vacancy", "series": "Oxygen vacancies in amorphous Ga–Sn oxide (Ga:Sn = 1:1), from site to site", "method": "Plane-wave PAW DFT in our DFT code, at the one k-point (¼, ¼, ¼) and at the film's own fixed lattice. r²SCAN found the structures, with the middle of a smooth cutoff at 330 eV in the searches and then at 540 eV. HSE06, DD-PBE0 and HISS are single points at those structures, at 510 eV. DD-PBE0 has 1/ε∞ = 0.279 of exact exchange, by the film's calculated ε∞, and HISS is a double range-separated hybrid. An even number of electrons was relaxed without spin, and then tested for a lower magnetic state in r²SCAN, but in the hybrids only at saddles with a narrow gap. \"HSE06, relaxed\" is no single point, but has each structure converged again in HSE06. At each charge DFT relaxed starting structures about the site, and for a full shell that stayed there a learned potential proposed more. The lowest form at the site was taken, which needn't be the lowest in the cell. Where hops were searched, it then settled, step by step, into any lower minimum that it reaches with its electrons kept, either over less than 0.2 eV or, if that minimum is no hop away, by a way no higher than its lowest hop. Values are for the settled form unless they say otherwise. A vacancy lies at that O site of the perfect film which is left over when all O are matched to those by the least movement, so it can move while trapped electrons stay on some of the same metals. An ionised one often settles at another site, and its main level then includes that move. Annealing, which wasn't done, would let an ionised one find lower sites and the glass close up further about it, and so raise its levels. Where no other start held two electrons, some moved metals or an O by 1 to 3 Å to make room for them, and how fast such a form arises is unknown. A hop moves an O or H by over 1.5 Å to another site, or changes what an H is bonded to. It keeps any trapped electrons at every minimum and saddle on its way, and in r²SCAN has a barrier back of at least 0.15 eV. Its barrier is r²SCAN's highest saddle over the start, with no zero-point energy or correction for images. Where it has several, those within 0.1 eV of that one were tested too, and some lower ones, as where its prefactor is large. Its rate adds the waiting time over any of them that lengthens the wait by a quarter or more in some method. An untested one may still be the slowest. A rate is along that one way, and counts no time in any minimum but the start. A hop's end may fall further. A single hop may be undone, so these aren't the activation energies of diffusion. Climbing-image nudged elastic bands (NEBs) ran towards the likeliest neighbouring minima. A saddle was sought at each hump, and any that converged was relaxed down both sides, until saddles, or NEBs with no hump, joined the two ends, or a few rounds had run. The lowest hops found are given, with each sort of end in turn. Rates are from harmonic transition-state theory with quantum modes and no thermal expansion, times Skodje and Truhlar's tunnelling factor for a parabolic barrier. A prefactor is one saddle's rate divided by exp(−barrier/kT), so it includes the zero-point energy, which the barrier leaves out. Every method's rate has r²SCAN's prefactor, in which any other mode within 15 cm⁻¹ of zero counts as 15. The modes are the whole cell's, at the lower cutoff. Structures and charges are r²SCAN's. A metal counts as bonded to O and to H within 2.35 and 2.2 Å for Ga and 2.6 and 2.35 Å for Sn. A bond to O is broken or made if it passes that by 0.15 Å on both sides. Coordinates are in Å from the O, the vacant site, the H or the middle of two H.", "film's_making": "The film is modelled by 6 cubic and periodic cells of 154 atoms, with no surface and no hydrogen of their own. They're fully oxidised (Ga at +3, Sn at +4), so no cation dopes them, and they have no carriers. A learned potential cooled each from a melt, at 30 K/ps from 1,900 to 700 K, at no pressure. Its cations began mixed at random, and cells so small can't show whether they would separate. r²SCAN relaxed the cells to zero pressure, though a cube keeps a shear stress, mostly of 1 to 2 GPa, and aged them: it put a vacancy (neutral, and +2) or a proton at each O, or a hydride beside each metal atom, relaxed, undid that and relaxed again, and kept forms that were over 0.04 eV lower with no O–O or metal–metal bond. A wider search can still find lower ones. A sputtered or ALD film isn't made so, and its structure may differ.", "known_errors": "A random sample of defects was repeated, across some tens of amorphous oxides of In or Sn with various other cations. At the same structures, 55 r²SCAN barriers differed in VASP by 0.04 eV (root mean square; 5% of their mean). Against the RPA at the same structures, 227 barriers differed by 14% of their mean in r²SCAN, 8% in HSE06, 7% in DD-PBE0 and 18% in HISS (root mean squares). On average r²SCAN's were 7% lower, and HISS's 7% higher. The following tests are of the same methods in amorphous In–Ga–Zn oxides, and not in this film. At 34 sites r²SCAN's search was repeated with twice the effort and another seed. Of their 50 lowest barriers, 37 stayed within 0.05 eV. The rest moved by a median of 24%, and three several-fold, mostly as the defect began in another form. At the full cutoff and with opposite finite differences, 12 hops' r²SCAN prefactors moved by 0.08 of a decade (root mean square; 20%), but the harmonic approximation itself wasn't tested. Converged again in cells eight times as large, in r²SCAN at the lower cutoff, 61 barriers moved by 0.10 eV (root mean square; 12% of their mean), and most where the defect rearranges the film widely. Nine more had saddles whose filled level lay over r²SCAN's conduction edge or within 0.3 eV of it, and at least four of those ionised. Even with their electrons kept at the defect, the nine fell by 25% on average (17% in HSE06 at those structures), and two by over 75%. ", "lab_check": "Nothing that this method gives for defects in this film has been checked against measurements. Against six measured amorphous oxides with Sn or Mg, HSE06's gaps were on average 31% too narrow, and HISS's and DD-PBE0's 12 and 15% off (root mean squares). What follows is of the same method in oxides of In, Ga and Zn alone. We found no measured barrier or rate that is known to be this defect's, so these values are unchecked. Models of films' anneals and transistors' drift that were built on like calculations have missed their tests against measurements.", "cell": {"atoms": "Ga28 Sn28 O98", "side_Å": 12.47, "film's_density_g/cm³": 5.95}, "site": "cell 3, site 62 (Ga2Sn2), an O that was chosen at random, apart from its cell's others", "charges": [{"charge": "+2", "start": {"vacant_O_site_in_the_perfect_film": {"its_metals_(and_how_many_O_each_has)": "Sn at 2.02 Å (6 O), Sn at 2.05 Å (6 O), Ga at 2.20 Å (6 O), Ga at 2.30 Å (5 O)", "Bader_charge_e": -1.31, "electron's_potential_energy_over_the_mean_at_O_eV": -0.41}}, "search": "14 relaxations at neighbouring places, 31 NEBs and 20 saddles", "hops": [{"hop": "the vacancy moves", "saddles_on_the_way": 1, "film's_change": {"furthest_move": "O by 1.77 Å", "move_over_0.5_Å": "13 O, 4 Ga and 2 Sn", "bonds_broken": "4 Ga–O and 4 Sn–O", "bonds_made": "6 Ga–O and 4 Sn–O"}, "saddle": {"its_unstable_mode_moves_most": "O", "moving_O's_metals": "Ga at 1.82 Å (5 O), Sn at 1.97 Å (5 O)", "atoms_within_3.5_Å_of_the_moving_O_xyz": "O 0.00 0.00 0.00; Ga -1.58 0.89 -0.07; Sn 1.31 -1.47 -0.10; Ga 0.55 0.14 2.43; O -0.33 2.58 0.11; O 2.19 -0.51 1.38; Ga 1.21 2.41 -0.89; O -1.33 -0.65 2.51; O 0.19 -2.81 0.86; O -2.94 -0.35 -0.71; O 2.64 1.36 -0.73; O -1.83 1.80 -1.84; O 1.72 1.75 2.25; O -1.24 -2.58 -1.74; O -2.70 1.65 1.20; Ga -1.29 -2.43 2.03", "imaginary_wavenumber_cm⁻¹": 154}, "end": {"metals_about_the_emptied_site": "GaSn2"}, "end_over_the_start_eV": {"r²SCAN": -0.11, "HSE06": -0.05, "DD-PBE0": -0.03, "HISS": 0.11, "HSE06, relaxed": -0.04}, "barrier_eV": {"r²SCAN": 1.19, "HSE06": 1.25, "DD-PBE0": 1.27, "HISS": 1.48, "HSE06, relaxed": 1.24}, "barrier's_range_across_methods": {"eV": 0.29, "percent_of_their_mean": 23}, "zero-point_change_eV": -0.03, "rates": {"100 °C": {"prefactor_THz": 2.8, "log10_of_the_rate_per_second": {"r²SCAN": -3.7, "HSE06": -4.4, "DD-PBE0": -4.8, "HISS": -7.6, "HSE06, relaxed": -4.3}, "range_in_decades": 3.9}, "250 °C": {"prefactor_THz": 2.4, "log10_of_the_rate_per_second": {"r²SCAN": 0.9, "HSE06": 0.3, "DD-PBE0": 0.1, "HISS": -1.9, "HSE06, relaxed": 0.5}, "range_in_decades": 2.8}, "400 °C": {"prefactor_THz": 2.2, "log10_of_the_rate_per_second": {"r²SCAN": 3.4, "HSE06": 3.0, "DD-PBE0": 2.8, "HISS": 1.2, "HSE06, relaxed": 3.1}, "range_in_decades": 2.2}}}, {"hop": "the vacancy moves", "saddles_on_the_way": 1, "at_the_highest": "a rearrangement on the way", "film's_change": {"furthest_move": "O by 2.63 Å", "move_over_0.5_Å": "3 O, 1 Sn and 2 Ga", "bonds_broken": "3 Ga–O and 6 Sn–O", "bonds_made": "3 Ga–O and 4 Sn–O"}, "saddle": {"its_unstable_mode_moves_most": "O", "moving_O's_metals": "Ga at 1.87 Å (4 O), Sn at 2.05 Å (5 O)", "atoms_within_3.5_Å_of_the_moving_O_xyz": "O 0.00 0.00 0.00; Ga 0.85 1.61 0.42; Sn -0.47 0.60 -1.90; Ga -1.65 0.52 1.63; O -0.28 -0.34 2.50; O -0.78 2.18 1.15; O 0.71 2.13 -1.35; Sn 1.05 -1.79 1.85; O -2.25 -0.39 -1.86; O 0.07 -1.11 -2.77; O -2.99 -0.44 0.73; O -1.56 -2.68 -0.30; O 1.65 -2.67 0.05; O 2.51 1.94 1.03; O 2.66 -0.70 2.07; O 2.86 -0.52 -1.90", "imaginary_wavenumber_cm⁻¹": 56}, "end": {"metals_about_the_emptied_site": "Ga2Sn2"}, "end_over_the_start_eV": {"r²SCAN": 0.62, "HSE06": 0.58, "DD-PBE0": 0.57, "HISS": 0.57, "HSE06, relaxed": 0.57}, "barrier_eV": {"r²SCAN": 1.2, "HSE06": 1.24, "DD-PBE0": 1.26, "HISS": 1.4, "HSE06, relaxed": 1.23}, "barrier's_range_across_methods": {"eV": 0.2, "percent_of_their_mean": 16}, "zero-point_change_eV": -0.04, "rates": {"100 °C": {"prefactor_THz": 22.0, "log10_of_the_rate_per_second": {"r²SCAN": -2.9, "HSE06": -3.4, "DD-PBE0": -3.7, "HISS": -5.5, "HSE06, relaxed": -3.2}, "range_in_decades": 2.7}, "250 °C": {"prefactor_THz": 19.0, "log10_of_the_rate_per_second": {"r²SCAN": 1.7, "HSE06": 1.4, "DD-PBE0": 1.1, "HISS": -0.2, "HSE06, relaxed": 1.5}, "range_in_decades": 1.9}, "400 °C": {"prefactor_THz": 18.0, "log10_of_the_rate_per_second": {"r²SCAN": 4.3, "HSE06": 4.0, "DD-PBE0": 3.8, "HISS": 2.8, "HSE06, relaxed": 4.1}, "range_in_decades": 1.5}}}, {"hop": "the vacancy moves", "saddles_on_the_way": 2, "film's_change": {"furthest_move": "O by 1.88 Å", "move_over_0.5_Å": "13 O, 5 Ga and 2 Sn", "bonds_broken": "8 Ga–O and 5 Sn–O", "bonds_made": "8 Ga–O and 5 Sn–O"}, "saddle": {"its_unstable_mode_moves_most": "O", "moving_O's_metals": "Ga at 1.76 Å (4 O), Sn at 1.89 Å (5 O)", "atoms_within_3.5_Å_of_the_moving_O_xyz": "O 0.00 0.00 0.00; Ga 0.60 0.47 1.59; Sn -0.70 -0.96 -1.47; O -2.49 -0.01 1.00; O -1.64 0.68 -2.11; O 1.15 2.20 1.33; O 2.31 -0.15 1.71; Ga -2.09 1.80 1.06; O 1.11 -0.64 -2.71; O -0.59 0.24 2.97; O 2.71 1.09 -0.90; Ga -0.72 2.57 -1.75; O -0.10 -2.89 -1.54; O -2.42 -2.00 -1.05; O -1.82 2.93 -0.34", "imaginary_wavenumber_cm⁻¹": 109}, "end": {"metals_about_the_emptied_site": "Ga2Sn"}, "end_over_the_start_eV": {"r²SCAN": 0.48, "HSE06": 0.65, "DD-PBE0": 0.69, "HISS": 0.9, "HSE06, relaxed": 0.65}, "barrier_eV": {"r²SCAN": 1.44, "HSE06": 1.55, "DD-PBE0": 1.57, "HISS": 1.69, "HSE06, relaxed": 1.55}, "barrier's_range_across_methods": {"eV": 0.25, "percent_of_their_mean": 16}, "zero-point_change_eV": -0.04, "other_saddles_that_slow_it": [{"over_r²SCAN's_highest_eV": {"r²SCAN": -0.01, "HSE06": 0.04, "DD-PBE0": 0.06, "HISS": 0.16}, "imaginary_wavenumber_cm⁻¹": 51, "zero-point_change_eV": -0.05, "prefactor_THz": {"100 °C": 21.0, "250 °C": 17.0, "400 °C": 15.0}}], "rates": {"100 °C": {"prefactor_THz": 11.0, "log10_of_the_rate_per_second": {"r²SCAN": -6.5, "HSE06": -8.4, "DD-PBE0": -8.8, "HISS": -11.7, "HSE06, relaxed": -8.4}, "range_in_decades": 5.1}, "250 °C": {"prefactor_THz": 9.1, "log10_of_the_rate_per_second": {"r²SCAN": -1.1, "HSE06": -2.4, "DD-PBE0": -2.6, "HISS": -4.6, "HSE06, relaxed": -2.4}, "range_in_decades": 3.6}, "400 °C": {"prefactor_THz": 8.5, "log10_of_the_rate_per_second": {"r²SCAN": 2.0, "HSE06": 1.0, "DD-PBE0": 0.8, "HISS": -0.7, "HSE06, relaxed": 1.0}, "range_in_decades": 2.7}}, "notes": ["Its rates count the other saddle given too, while the barrier and the prefactor beside them are those of r²SCAN's highest alone. A height over it is from single points at both saddles, as the search left them, with spin tested only at a narrow gap. Relaxed HSE06 takes HSE06's."]}]}, {"charge": "0", "start": {"vacant_O_site_in_the_perfect_film": {"its_metals_(and_how_many_O_each_has)": "Sn at 2.02 Å (6 O), Sn at 2.05 Å (6 O), Ga at 2.20 Å (6 O), Ga at 2.30 Å (5 O)", "Bader_charge_e": -1.31, "electron's_potential_energy_over_the_mean_at_O_eV": -0.41}, "trapped_electrons": {"of_the_highest_filled_level": "Sn with 4 O has 16% (and gains 0.68 e), Sn with 5 O has 13% (and gains 0.55 e)", "closest_of_those_metals": "Sn–Sn at 3.16 Å, against 3.76 in the perfect film"}}, "search": "15 relaxations at neighbouring places, 16 NEBs and 21 saddles", "ionising": "It can give electrons to the conduction band. In r²SCAN the lowest such way found has its top 0.85 eV over the start. That is only an upper bound, and has no rate, since the band lies well over its true edge at this k-point. That way is lower than any hop that was found at this charge, so in r²SCAN it would probably ionise first.", "hops": [{"hop": "the vacancy moves", "saddles_on_the_way": 1, "film's_change": {"furthest_move": "O by 2.68 Å", "move_over_0.5_Å": "3 O and 2 Ga", "bonds_broken": "3 Ga–O", "bonds_made": "3 Ga–O and 1 Sn–O"}, "saddle": {"its_unstable_mode_moves_most": "O", "moving_O's_metals": "Ga at 1.82 Å (4 O), Sn at 1.93 Å (5 O)", "atoms_within_3.5_Å_of_the_moving_O_xyz": "O 0.00 0.00 0.00; Ga 0.19 1.39 1.17; Sn -1.33 -0.15 -1.38; Sn -0.14 -2.30 1.38; O 1.96 1.11 1.52; O -2.66 0.90 0.34; O -0.63 -1.93 -2.09; O -1.00 1.21 2.53; O 2.19 -1.45 -1.57; O 0.62 3.12 0.66; Ga -2.52 -0.09 2.12; O 1.09 -1.42 2.80; Ga 2.85 0.32 -1.73; O -1.90 1.46 -2.40; O 1.27 0.33 -3.14; O 2.37 2.07 -1.29", "imaginary_wavenumber_cm⁻¹": 178}, "end": {"trapped_electrons": {"of_the_highest_filled_level": "Sn with 5 O has 25% (and gains 0.85 e), Ga with 4 O has 10% (and gains 0.27 e)", "closest_of_those_metals": "Sn–Ga at 2.75 Å, against 3.18 in the perfect film"}, "metals_about_the_emptied_site": "Ga2Sn"}, "end_over_the_start_eV": {"r²SCAN": 0.09, "HSE06": 0.15, "DD-PBE0": 0.18, "HISS": 0.26, "HSE06, relaxed": 0.17}, "barrier_eV": {"r²SCAN": 1.21, "HSE06": 1.38, "DD-PBE0": 1.52, "HISS": 1.77, "HSE06, relaxed": 1.41}, "barrier's_range_across_methods": {"eV": 0.56, "percent_of_their_mean": 38}, "zero-point_change_eV": -0.07, "rates": {"100 °C": {"prefactor_THz": 220.0, "log10_of_the_rate_per_second": {"DD-PBE0": -6.2}}, "250 °C": {"prefactor_THz": 170.0, "log10_of_the_rate_per_second": {"DD-PBE0": -0.4}}, "400 °C": {"prefactor_THz": 150.0, "log10_of_the_rate_per_second": {"DD-PBE0": 2.8}}}, "notes": ["At the saddle, in r²SCAN, HSE06, HISS and relaxed HSE06, the highest filled level lies over the conduction edge or within 0.3 eV of it, so in a larger cell the band may take its electrons."]}], "notes": ["The search went on past any minimum in which its electrons stayed on the same two metals, or in the same lone pair of a Sn, Sb or Ge, and counted that as its own site."]}], "note_on_the_runs": "A run of rough relaxations has up to four, with the time of all and the steps of the longest.", "run_times": ["rough r²SCAN relaxations of a search, in our DFT code, 8 runs (153 atoms): 401 to 885 s each on 4 vCPUs (AMD EPYC, Intel Xeon).", "rough r²SCAN bands, with their saddles and descents, in our DFT code, 47 runs (153 atoms): 204 to 4,786 s each on 4 vCPUs (AMD EPYC, AMD EPYC 9755, Intel Xeon).", "r²SCAN saddle search and single point, in our DFT code, 5 runs (153 atoms): 206 to 1,029 s each on 8 vCPUs (AMD EPYC, Intel Xeon).", "single points in HSE06, DD-PBE0, HISS, with the search for lower states, in our DFT code, 8 runs (153 atoms): 39 to 147 s each on one H100.", "HSE06 saddle search and single point, in our DFT code, 4 runs (153 atoms): 28 to 38 s each on one H100.", "r²SCAN relaxation and single point, in our DFT code, 4 runs (153 atoms): 146 to 190 s each on 8 vCPUs (AMD EPYC, Intel Xeon).", "HSE06 relaxation and single point, in our DFT code, 4 runs (153 atoms): 21 to 26 s each on one H100.", "the whole cell's rough r²SCAN force constants, by finite differences, in our DFT code, 7 runs (153 atoms): 123 to 167 s each on one H100.", "single points in r²SCAN, HSE06, DD-PBE0, HISS, with the search for lower states, in our DFT code, 2 runs (153 atoms): 36 s each on one H100."]}